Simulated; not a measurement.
{"subject": "Diffusion of Si along the coincidence interface of Ru(0001) with N-terminated TiN(111)", "series": ["Solutes and the host's own atoms diffusing along the coincidence interface of Ru(0001) with N-terminated TiN(111), in which the moving element changes", "Diffusion of Si along interfaces of Ru (hcp), in which the liner or cap changes"], "method": "Plane-wave PAW r²SCAN, at a cutoff of 510 eV, with no spin–orbit coupling, zero-point energy, tunnelling or entropy. The periodic cell has 187 sites and one defect, 10.8 Å from its images. Its size is fixed, as are the atoms at its second interface, 12.3 Å away through the Ru and 8.9 Å on the other side. The perfect crystal's cell has 96 sites, and meshes that are about as dense. A learned potential proposed the defect's forms and the hops between them, some of several atoms at once, from 4.5 Å into the Ru, where heights are negative, to 1.0 Å beyond the interface. The guest wasn't tried on the sites of the TiN or inside that, where it may lie lower. An optimiser of ours then relaxed on r²SCAN's forces the forms that might be lowest, and the forms and saddles of the lowest routes, aiming at 0.03 eV/Å, on 4 k-points and with a Gaussian smearing of 0.25 eV. Those runs had no spin. It passed by those of the host's hops that the potential, corrected by the case's DFT results, put about 0.3 eV or more under their route's top. Hops in which atoms pass from site to site in a ring round the cell were left out. Each relaxed hop was traced from end to end, in steps that move no atom by more than about 1 Å, so a short one may have no points but its ends and its top. No frequencies were calculated. Each energy is a single point on 27 k-points, with a search for lower electronic states, extrapolated from a smearing of 0.15 eV. There the program solves a few k-points and interpolates to the rest, and the search's trials take a coarser mesh. The other methods are such single points on r²SCAN's deciding structures, on 27 k-points, scaled to their own volume of Ru: PBEsol (480 eV, lengths × 0.9954) and RPBE (480 eV, lengths × 1.0116). Lengths, charges and moments are r²SCAN's. A route is a chain of hops that carries Si on without end, at least partly along the named direction, and its migration barrier is its highest point over that defect's lowest form. A guest and its vacancy or extra atom travel together, within about half the cell's width, so routes on which they part are left out. Each activation energy counts from the lowest state in its own cell, so where the interface binds the mover it can have a higher one than the crystal and still carry more. An activation energy adds the cost of forming that defect from the lowest state of Si in the same cell, with the host's atoms taken from or given to the perfect crystal.", "known_errors": "In random cases without a gap, a second search, twice as hard and on another potential, changed the easiest direction's value by 0.03 eV on average (2% of the mean value), and by over 0.1 eV in 4 of 32, and the other direction's by 0.02 eV on average (1% of the mean value), and by over 0.1 eV in 3 of 32. In tests, mostly of metals' grain boundaries, a new search in a cell of about twice the area changed the easiest direction's value by 0.15 eV on average (8% of the mean value), and by over 0.1 eV in 7 of 12, and the other direction's by 0.13 eV on average (6% of the mean value), and by over 0.1 eV in 3 of 11. One ordered boundary or interface at 0 K isn't a real one, which is more disordered and has many routes.", "lab_check": "This sort missed its lab check, of activation energies along wires' interfaces. Differences between liners or caps were off by 0.39 eV, or 128% of their measured size. Real liners and caps are often amorphous, and ours are crystals.", "clean_interface": {"method": "r²SCAN", "surface_cells_of_wire_and_partner": [16, 13], "angle_between_their_shortest_lattice_vectors_deg": 13.9, "wire_strain_percent": 0, "partner_principal_strains_percent": [0.3, 0.3], "wire_thickness_A": 12.3, "partner_thickness_A": 8.9, "wire_atoms_in_a_full_layer": 16, "wire_atoms_added_at_the_interface": 0, "wires_outer_layers": [{"atoms": 16, "spacing_from_the_partners_first_layer_A": 1.81}], "pairs_across_the_interface": {"Ru-N": {"shortest_A": 2.0, "within_2.6_A": {"pairs_per_nm2": 23.7, "mean_A": 2.21}}, "Ru-Ti": {"shortest_A": 2.84, "within_3.67_A": {"pairs_per_nm2": 36.5, "mean_A": 3.27}}}, "work_of_separation_J_m2": 2.63, "work_of_parting_one_layer_within_the_wire_J_m2": 5.77, "found_by": "learned potentials' searches over translations and the number of the wire's atoms, with the lowest forms relaxed in r²SCAN. The orientation and termination were chosen, and the interface was kept sharp."}, "in_the_perfect_crystal": [{"defect": "Si on a site", "searched": {"PET-MAD": {"starts": 5, "forms": 1}, "r²SCAN": {"forms": 1}}, "forms": [{"form": "A", "Si": {"neighbours_A": {"Ru": [2.64, 2.64, 2.64, 2.64, 2.64, 2.64, 2.71, 2.71, 2.71, 2.71, 2.71, 2.71]}, "next_atom_beyond_those_A": 3.78, "Voronoi_volume_A3": 13.5, "from_the_nearest_Ru_site_A": 0.0, "Bader_charge_e": 0.35}, "over_the_lowest_form_eV": {"r²SCAN": 0.0}}], "lowest_form_over_the_lowest_state_of_Si_here_eV": {"r²SCAN": 0.0, "PBEsol": 0.0, "RPBE": 0.0}}, {"defect": "Si in place of Ru, with one Ru vacancy", "searched": {"PET-MAD": {"starts": 40, "forms": 11, "paths": 30}, "r²SCAN": {"forms": 4, "paths": 2, "further_tops_looked_at": 1}}, "forms": [{"form": "A", "Si": {"neighbours_A": {"Ru": [2.61, 2.61, 2.65, 2.66, 2.66, 2.66, 2.66, 2.7, 2.7, 2.73, 2.73]}, "next_atom_beyond_those_A": 3.77, "Voronoi_volume_A3": 14.5, "from_the_nearest_Ru_site_A": 0.02, "Bader_charge_e": 0.31}, "emptiest_Ru_site_before_it_was_emptied": {"neighbours_A": {"Ru": [2.64, 2.64, 2.64, 2.64, 2.64, 2.64, 2.7, 2.7, 2.7, 2.7, 2.7, 2.7]}, "next_atom_beyond_those_A": 3.78, "Voronoi_volume_A3": 13.5}, "nearest_atom_to_that_site_now_A": 2.6, "Si_to_that_A": 2.62, "over_the_lowest_form_eV": {"r²SCAN": 0.0}}, {"form": "B", "Si": {"neighbours_A": {"Ru": [2.63, 2.63, 2.63, 2.63, 2.64, 2.64, 2.66, 2.68, 2.73, 2.74, 2.75]}, "next_atom_beyond_those_A": 3.75, "Voronoi_volume_A3": 14.5, "from_the_nearest_Ru_site_A": 0.04, "Bader_charge_e": 0.3}, "emptiest_Ru_site_before_it_was_emptied": {"neighbours_A": {"Ru": [2.64, 2.64, 2.64, 2.64, 2.64, 2.64, 2.7, 2.7, 2.7, 2.7, 2.7, 2.7]}, "next_atom_beyond_those_A": 3.78, "Voronoi_volume_A3": 13.5}, "nearest_atom_to_that_site_now_A": 2.61, "Si_to_that_A": 2.71, "over_the_lowest_form_eV": {"r²SCAN": 0.09}}], "lowest_form_over_the_lowest_state_of_Si_here_eV": {"r²SCAN": 2.53, "PBEsol": 2.74, "RPBE": 2.38}, "main_hops": [{"hop": 1, "between_forms": ["A", "A"], "atoms_that_move_A": [["Si", 2.6]], "Si_at_the_top": {"neighbours_A": {"Ru": [2.37, 2.37, 2.37, 2.37]}, "next_atom_beyond_those_A": 2.99, "Voronoi_volume_A3": 16.8, "Bader_charge_e": 0.76}, "top_over_its_two_ends_eV": {"r²SCAN": [0.66, 0.66]}, "top_over_the_lowest_form_eV": {"r²SCAN": 0.66}}, {"hop": 2, "between_forms": ["A", "B"], "atoms_that_move_A": [["Ru", 2.58]], "Ru_at_the_top": {"neighbours_A": {"Si": [2.35], "Ru": [2.42, 2.5, 2.63, 2.79, 2.83]}, "next_atom_beyond_those_A": 3.06, "Voronoi_volume_A3": 17.2, "Bader_charge_e": -0.17}, "top_over_its_two_ends_eV": {"r²SCAN": [1.79, 1.7]}, "top_over_the_lowest_form_eV": {"r²SCAN": 1.79}}], "lowest_route_in_any_direction": {"hops_in_a_repeat": 6, "repeat_A": 4.26, "highest_hop": 2, "migration_barrier_eV": {"r²SCAN": 1.79, "PBEsol": 1.89, "RPBE": 1.64}}}, {"defect": "Si as an interstitial, or on a site beside an interstitial Ru atom", "not_calculated": "The learned potential put this defect's forms, and any routes that it found, over 1 eV above another's."}], "at_the_interface": [{"defect": "Si on a site", "searched": {"PET-MAD": {"starts": 28, "forms": 12}, "r²SCAN": {"forms": 3}}, "forms": [{"form": "A", "Si": {"height_A": -0.82, "neighbours_A": {"N": [1.8]}, "next_atom_beyond_those_A": 2.62, "Voronoi_volume_A3": 12.6, "from_the_nearest_Ru_site_A": 0.14, "Bader_charge_e": 1.02}, "over_the_lowest_form_eV": {"r²SCAN": 0.0}}], "lowest_form_over_the_lowest_state_of_Si_here_eV": {"r²SCAN": 0.0, "PBEsol": 0.0, "RPBE": 0.0}}, {"defect": "Si in place of Ru, with one Ru vacancy", "searched": {"PET-MAD": {"starts": 288, "forms": 263, "paths": 290}, "r²SCAN": {"forms": 21, "paths": 11, "further_tops_looked_at": 5}}, "forms": [{"form": "A", "Si": {"height_A": -0.83, "neighbours_A": {"N": [1.8]}, "next_atom_beyond_those_A": 2.61, "Voronoi_volume_A3": 12.5, "from_the_nearest_Ru_site_A": 0.18, "Bader_charge_e": 1.02}, "emptiest_Ru_site_before_it_was_emptied": {"height_A": -0.82, "neighbours_A": {"N": [2.2, 2.25]}, "next_atom_beyond_those_A": 2.6, "Voronoi_volume_A3": 12.6}, "nearest_atom_to_that_site_now_A": 2.27, "Si_to_that_A": 4.91, "over_the_lowest_form_eV": {"r²SCAN": 0.0}}, {"form": "B", "Si": {"height_A": -0.83, "neighbours_A": {"N": [1.8]}, "next_atom_beyond_those_A": 2.63, "Voronoi_volume_A3": 12.5, "from_the_nearest_Ru_site_A": 0.13, "Bader_charge_e": 1.02}, "emptiest_Ru_site_before_it_was_emptied": {"height_A": -0.82, "neighbours_A": {"N": [2.2, 2.25]}, "next_atom_beyond_those_A": 2.6, "Voronoi_volume_A3": 12.6}, "nearest_atom_to_that_site_now_A": 2.28, "Si_to_that_A": 4.51, "over_the_lowest_form_eV": {"r²SCAN": 0.03}}, {"form": "C", "Si": {"height_A": -0.91, "neighbours_A": {"N": [1.8]}, "next_atom_beyond_those_A": 2.45, "Voronoi_volume_A3": 13.5, "from_the_nearest_Ru_site_A": 0.31, "Bader_charge_e": 1.06}, "emptiest_Ru_site_before_it_was_emptied": {"height_A": -0.82, "neighbours_A": {"N": [2.2, 2.25]}, "next_atom_beyond_those_A": 2.6, "Voronoi_volume_A3": 12.6}, "nearest_atom_to_that_site_now_A": 2.27, "Si_to_that_A": 2.31, "over_the_lowest_form_eV": {"r²SCAN": 0.09}}, {"form": "D", "Si": {"height_A": -0.93, "neighbours_A": {"N": [1.82]}, "next_atom_beyond_those_A": 2.49, "Voronoi_volume_A3": 13.2, "from_the_nearest_Ru_site_A": 0.19, "Bader_charge_e": 1.05}, "emptiest_Ru_site_before_it_was_emptied": {"height_A": -0.88, "neighbours_A": {"N": [2.43, 2.43, 2.43], "Ru": [2.6, 2.6, 2.6, 2.66, 2.66, 2.66, 2.74, 2.74, 2.74], "Ti": [2.84]}, "next_atom_beyond_those_A": 3.78, "Voronoi_volume_A3": 12.4}, "nearest_atom_to_that_site_now_A": 2.41, "Si_to_that_A": 2.49, "over_the_lowest_form_eV": {"r²SCAN": 0.31}}, {"form": "E", "Si": {"height_A": -0.91, "neighbours_A": {"N": [1.89]}, "next_atom_beyond_those_A": 2.5, "Voronoi_volume_A3": 13.3, "from_the_nearest_Ru_site_A": 0.47, "Bader_charge_e": 1.05}, "emptiest_Ru_site_before_it_was_emptied": {"height_A": -0.91, "neighbours_A": {"N": [2.09]}, "next_atom_beyond_those_A": 2.56, "Voronoi_volume_A3": 12.6}, "nearest_atom_to_that_site_now_A": 2.12, "Si_to_that_A": 2.39, "over_the_lowest_form_eV": {"r²SCAN": 1.05}}], "lowest_form_over_the_lowest_state_of_Si_here_eV": {"r²SCAN": 0.76, "PBEsol": 1.06, "RPBE": 0.65}, "main_hops": [{"hop": 1, "between_forms": ["D", "one that isn't listed"], "atoms_that_move_A": [["Ru", 2.9]], "Ru_at_the_top": {"height_A": -0.82, "neighbours_A": {"N": [1.97], "Si": [2.22]}, "next_atom_beyond_those_A": 2.56, "Voronoi_volume_A3": 15.6, "Bader_charge_e": -0.09}, "top_over_the_lowest_form_eV": {"r²SCAN": 2.11}}, {"hop": 2, "between_forms": ["one that isn't listed", "one that isn't listed"], "atoms_that_move_A": [["Ru", 2.29]], "Ru_at_the_top": {"height_A": -0.96, "neighbours_A": {"N": [1.96], "Ru": [2.35, 2.57], "Si": [2.5]}, "next_atom_beyond_those_A": 2.86, "Voronoi_volume_A3": 15.9, "Bader_charge_e": 0.23, "moment_muB": 0.53}, "top_over_the_lowest_form_eV": {"r²SCAN": 2.15}}, {"hop": 3, "between_forms": ["one that isn't listed", "one that isn't listed"], "atoms_that_move_A": [["Ru", 2.62]], "Ru_at_the_top": {"height_A": -0.99, "neighbours_A": {"N": [1.97], "Ru": [2.36, 2.48, 2.75, 2.76], "Si": [2.61]}, "next_atom_beyond_those_A": 3.24, "Voronoi_volume_A3": 15.8, "Bader_charge_e": 0.26, "moment_muB": 0.72}, "top_over_the_lowest_form_eV": {"r²SCAN": 2.22}}, {"hop": 4, "between_forms": ["E", "D"], "atoms_that_move_A": [["Si", 2.62], ["Ru", 2.55]], "Si_at_the_top": {"height_A": -1.26, "neighbours_A": {"Ru": [2.34, 2.37, 2.38, 2.41, 2.46, 2.54, 2.66, 2.77], "N": [2.72, 2.84, 2.91]}, "next_atom_beyond_those_A": 3.2, "Voronoi_volume_A3": 12.3, "Bader_charge_e": 0.83}, "top_over_its_two_ends_eV": {"r²SCAN": [1.17, 1.9]}, "top_over_the_lowest_form_eV": {"r²SCAN": 2.22}}], "lowest_route_along_[2-1-10]": {"hops_in_a_repeat": 19, "repeat_A": {"[2-1-10]": 5.41, "[01-10]": 9.37}, "highest_hop": 4, "migration_barrier_eV": {"r²SCAN": 2.22, "PBEsol": 2.45, "RPBE": 2.01}}, "lowest_route_along_[01-10]": {"hops_in_a_repeat": 19, "repeat_A": {"[2-1-10]": 5.41, "[01-10]": 9.37}, "highest_hop": 4, "migration_barrier_eV": {"r²SCAN": 2.22, "PBEsol": 2.45, "RPBE": 2.01}}}, {"defect": "Si as an interstitial, or on a site beside an interstitial Ru atom", "not_calculated": "The learned potential put this defect's forms, and any routes that it found, over 1 eV above another's."}], "result": {"in the perfect crystal": {"carried_in_r²SCAN_by": "Si in place of Ru, with one Ru vacancy", "activation_energy_eV": {"r²SCAN": 4.32, "PBEsol": 4.62, "RPBE": 4.02}}, "along [2-1-10]": {"carried_in_r²SCAN_by": "Si in place of Ru, with one Ru vacancy", "activation_energy_eV": {"r²SCAN": 2.98, "PBEsol": 3.51, "RPBE": 2.66}}, "along [01-10]": {"carried_in_r²SCAN_by": "Si in place of Ru, with one Ru vacancy", "activation_energy_eV": {"r²SCAN": 2.98, "PBEsol": 3.51, "RPBE": 2.66}}, "segregation_energy_eV_negative_if_bound": {"r²SCAN": -0.54, "PBEsol": -0.62, "RPBE": -0.54}, "easiest_top_over_the_lowest_state_in_the_perfect_crystal_eV": {"r²SCAN": 2.44, "PBEsol": 2.89, "RPBE": 2.12}, "easiest_direction_less_the_perfect_crystal_eV": {"r²SCAN": -1.34, "PBEsol": -1.11, "RPBE": -1.35}, "agreement": "The methods agree on the sign. In r²SCAN, PBEsol and RPBE the activation energy is lower along the interface. They span 0.24 eV, or 18% of the largest.", "with_the_segregation_energy_counted": {"about": "That difference plus the segregation energy is the change in the activation energy of the flux of Si, while it's dilute and in equilibrium with the perfect crystal. A strongly bound one soon fills its sites, and then gains less.", "easiest_direction_less_the_perfect_crystal_eV": {"r²SCAN": -1.89, "PBEsol": -1.73, "RPBE": -1.89}, "agreement": "The methods agree on the sign. In r²SCAN, PBEsol and RPBE that flux has a lower activation energy along the interface. They span 0.16 eV, or 8% of the largest."}, "log10_rates": {"about": "The common logarithm of (kT/h) exp(−E/kT), per second, with that activation energy as E. The prefactor is assumed, and entropies and correlation are left out, so it may be off by a few powers of ten.", "at_100_C": {"easiest direction": {"r²SCAN": -27.4, "PBEsol": -34.5, "RPBE": -23.0, "spread": 11.5}, "perfect crystal": {"r²SCAN": -45.5, "PBEsol": -49.5, "RPBE": -41.4, "spread": 8.1}}, "at_400_C": {"easiest direction": {"r²SCAN": -9.2, "PBEsol": -13.1, "RPBE": -6.8, "spread": 6.3}, "perfect crystal": {"r²SCAN": -19.2, "PBEsol": -21.4, "RPBE": -17.0, "spread": 4.4}}}}, "structures": {"of": "Si in place of Ru, with one Ru vacancy, at the interface, relaxed in r²SCAN", "cell_A": [[10.8172, 0.0, 0.0], [-5.4086, 9.368, 0.0], [0.0, 0.0, 21.232]], "interface_at_z_A": 10.62, "symbols": "Ti Ti Ti Ti Ti Ti Ti Ti Ti Ti Ti Ti Ti N N N N N N N N N N N N N Ru Ru Ru Ru Ru Ru Ru Ru Ru Ru Ru Ru Ru Ru Ru Ru N N N N N N N N N N N N N Ti Ti Ti Ti Ti Ti Ti Ti Ti Ti Ti Ti Ti N N N N N N N N N N N N N Ti Ti Ti Ti Ti Ti Ti Ti Ti Ti Ti Ti Ti N N N N N N N N N N N N N Ru Ru Ru Ru Ru Ru Ru Ru Ru Ru Ru Ru Ru Ru Ru Ru Ru Ru Ru Ru Ru Ru Ru Ru Ru Ru Ru Ru Ru Ru Ru Ru Ru Ru Ru Ru Ru Ru Ru Ru Ru Ru Ru Ru Ru Ru Ru Ru Ru Ru Ru Ru Ru Ru Ru Ru Ru Ru Ru Ru Ru Ru Ru Ru Ru Ru Ru Ru Ru Ru Ru Ru Ru Ru Ru Ru Ru Ru Si", "lowest_form_A": [[7.05, 2.64, 17.57], [9.14, 0.45, 17.53], [-0.86, 3.33, 17.61], [5.87, 7.68, 17.61], [1.25, 1.21, 17.66], [2.05, 4.12, 17.53], [-2.89, 5.52, 17.57], [-2.04, 8.42, 17.53], [4.15, 1.97, 17.61], [5.0, 4.84, 17.57], [-0.01, 6.27, 17.53], [0.85, 9.13, 17.53], [2.9, 6.96, 17.53], [8.69, 2.13, 18.5], [5.36, 9.35, 18.65], [0.83, 2.95, 18.65], [-3.27, 7.19, 18.5], [2.96, 0.7, 18.65], [3.74, 3.67, 18.5], [-1.24, 5.04, 18.5], [-0.4, 7.94, 18.65], [5.81, 1.44, 18.5], [6.66, 4.33, 18.43], [1.65, 5.78, 18.65], [2.5, 8.64, 18.65], [4.58, 6.51, 18.5], [-4.25, 8.99, 20.37], [-0.08, 2.08, 20.37], [-1.44, 4.42, 20.41], [-2.9, 6.71, 20.42], [-1.46, 8.97, 20.31], [2.67, 1.92, 20.37], [1.29, 4.35, 20.31], [-0.12, 6.71, 20.39], [1.29, 9.0, 20.39], [5.38, 1.93, 20.41], [3.97, 4.24, 20.42], [2.57, 6.64, 20.39], [3.92, 9.04, 20.31], [8.09, 2.05, 20.42], [6.66, 4.33, 20.43], [5.22, 6.63, 20.41], [-3.39, 7.26, 11.61], [-1.27, 5.08, 11.47], [-0.43, 7.93, 11.5], [0.81, 2.9, 11.62], [1.61, 5.79, 11.44], [2.45, 8.64, 11.48], [2.87, 0.71, 11.64], [3.68, 3.6, 11.55], [4.51, 6.51, 11.5], [10.77, 0.07, 11.57], [5.78, 1.42, 11.48], [6.65, 4.4, 11.34], [8.7, 2.13, 11.5], [6.17, 6.04, 12.48], [8.26, 3.86, 12.42], [-1.71, 6.76, 12.53], [-0.46, 1.75, 12.57], [0.38, 4.6, 12.56], [1.23, 7.45, 12.58], [-3.79, 8.91, 12.54], [2.46, 2.39, 12.51], [3.27, 5.28, 12.54], [4.1, 8.18, 12.55], [4.56, 0.22, 12.54], [5.41, 3.1, 12.4], [7.46, 0.98, 12.52], [-2.94, 5.53, 13.81], [-0.88, 3.38, 13.83], [-0.03, 6.26, 13.83], [1.22, 1.22, 13.9], [2.05, 4.1, 13.85], [2.89, 6.98, 13.82], [-2.1, 8.42, 13.86], [4.15, 1.94, 13.84], [4.98, 4.82, 13.8], [5.8, 7.71, 13.85], [0.8, 9.14, 13.83], [7.04, 2.67, 13.79], [9.12, 0.48, 13.84], [6.63, 4.34, 14.98], [8.71, 2.17, 15.04], [-1.25, 5.04, 15.03], [5.38, 9.38, 15.07], [0.82, 2.9, 15.08], [1.65, 5.8, 15.04], [-3.34, 7.22, 15.05], [2.9, 0.74, 15.08], [3.73, 3.62, 15.03], [4.54, 6.52, 15.03], [-0.43, 7.92, 15.04], [5.8, 1.44, 15.03], [2.46, 8.66, 15.04], [8.31, 3.85, 16.21], [-0.42, 1.7, 16.28], [0.4, 4.58, 16.26], [-3.76, 8.91, 16.28], [2.48, 2.4, 16.29], [3.31, 5.29, 16.24], [-1.68, 6.74, 16.24], [4.57, 0.25, 16.25], [5.39, 3.13, 16.2], [6.23, 6.02, 16.21], [1.24, 7.46, 16.26], [7.48, 0.97, 16.23], [4.15, 8.18, 16.26], [-0.09, 0.44, 1.22], [-1.43, 2.78, 1.24], [-2.8, 5.11, 1.25], [-4.16, 7.46, 1.24], [2.61, 0.42, 1.21], [1.27, 2.76, 1.21], [-0.08, 5.11, 1.23], [-1.45, 7.45, 1.22], [5.31, 0.41, 1.22], [3.96, 2.75, 1.24], [2.62, 5.1, 1.22], [1.26, 7.45, 1.21], [8.03, 0.43, 1.21], [6.67, 2.77, 1.26], [5.32, 5.1, 1.25], [3.96, 7.46, 1.23], [3.97, 9.01, 3.34], [8.04, 1.99, 3.37], [6.68, 4.32, 3.37], [5.32, 6.66, 3.38], [-4.14, 9.01, 3.36], [-0.08, 1.99, 3.36], [-1.43, 4.34, 3.37], [-2.79, 6.66, 3.36], [-1.43, 9.0, 3.34], [2.63, 1.98, 3.38], [1.28, 4.33, 3.35], [-0.08, 6.67, 3.35], [1.28, 9.01, 3.36], [5.34, 1.98, 3.36], [3.98, 4.32, 3.38], [2.63, 6.66, 3.35], [8.05, 0.42, 5.51], [6.69, 2.76, 5.53], [5.36, 5.11, 5.54], [3.99, 7.44, 5.52], [-0.06, 0.41, 5.5], [-1.42, 2.76, 5.5], [-2.77, 5.1, 5.52], [-4.11, 7.44, 5.5], [2.64, 0.42, 5.5], [1.29, 2.77, 5.49], [-0.06, 5.1, 5.54], [-1.41, 7.44, 5.52], [5.35, 0.42, 5.52], [3.99, 2.76, 5.52], [2.64, 5.11, 5.53], [1.29, 7.45, 5.53], [4.03, 9.02, 7.61], [8.04, 2.0, 7.62], [6.71, 4.28, 7.69], [5.37, 6.66, 7.66], [-4.12, 9.01, 7.6], [-0.05, 1.95, 7.57], [-1.41, 4.32, 7.67], [-2.74, 6.64, 7.63], [-1.41, 9.0, 7.61], [2.64, 1.98, 7.61], [1.3, 4.32, 7.62], [-0.04, 6.66, 7.66], [1.3, 9.01, 7.67], [5.38, 1.99, 7.65], [4.04, 4.32, 7.66], [2.65, 6.67, 7.65], [8.09, 0.38, 9.72], [5.38, 5.17, 9.81], [4.06, 7.43, 9.7], [-1.43, 2.64, 9.69], [-2.68, 5.06, 9.8], [-3.99, 7.43, 9.68], [2.68, 0.47, 9.67], [1.22, 2.73, 9.65], [-0.06, 5.07, 9.74], [-1.34, 7.5, 9.68], [5.37, 0.48, 9.72], [3.92, 2.82, 9.72], [2.64, 5.13, 9.7], [1.33, 7.45, 9.74], [0.04, 0.31, 9.79]], "top_of_the_easiest_route_A": [[7.05, 2.64, 17.57], [9.14, 0.45, 17.53], [-0.86, 3.33, 17.61], [5.87, 7.68, 17.61], [1.25, 1.21, 17.66], [2.05, 4.12, 17.53], [-2.89, 5.52, 17.57], [-2.04, 8.42, 17.53], [4.15, 1.97, 17.61], [5.0, 4.84, 17.57], [-0.01, 6.27, 17.53], [0.85, 9.13, 17.53], [2.9, 6.96, 17.53], [8.69, 2.13, 18.5], [5.36, 9.35, 18.65], [0.83, 2.95, 18.65], [-3.27, 7.19, 18.5], [2.96, 0.7, 18.65], [3.74, 3.67, 18.5], [-1.24, 5.04, 18.5], [-0.4, 7.94, 18.65], [5.81, 1.44, 18.5], [6.66, 4.33, 18.43], [1.65, 5.78, 18.65], [2.5, 8.64, 18.65], [4.58, 6.51, 18.5], [-4.25, 8.99, 20.37], [-0.08, 2.08, 20.37], [-1.44, 4.42, 20.41], [-2.9, 6.71, 20.42], [-1.46, 8.97, 20.31], [2.67, 1.92, 20.37], [1.29, 4.35, 20.31], [-0.12, 6.71, 20.39], [1.29, 9.0, 20.39], [5.38, 1.93, 20.41], [3.97, 4.24, 20.42], [2.57, 6.64, 20.39], [3.92, 9.04, 20.31], [8.09, 2.05, 20.42], [6.66, 4.33, 20.43], [5.22, 6.63, 20.41], [-3.39, 7.21, 11.6], [-1.24, 5.07, 11.48], [-0.43, 7.89, 11.58], [0.85, 2.88, 11.62], [1.6, 5.68, 11.47], [2.48, 8.73, 11.58], [2.9, 0.67, 11.65], [3.72, 3.54, 11.58], [4.51, 6.4, 11.4], [10.78, 0.0, 11.6], [5.83, 1.4, 11.51], [6.67, 4.34, 11.36], [8.78, 2.18, 11.59], [6.17, 5.99, 12.52], [8.33, 3.87, 12.52], [-1.71, 6.74, 12.53], [-0.4, 1.71, 12.53], [0.44, 4.6, 12.55], [1.25, 7.44, 12.54], [-3.8, 8.87, 12.52], [2.49, 2.36, 12.51], [3.31, 5.19, 12.57], [4.11, 8.14, 12.42], [4.58, 0.2, 12.53], [5.42, 3.07, 12.48], [7.51, 1.0, 12.54], [-2.94, 5.52, 13.82], [-0.84, 3.36, 13.86], [-0.01, 6.24, 13.84], [1.24, 1.19, 13.9], [2.06, 4.06, 13.87], [2.91, 6.95, 13.79], [-2.09, 8.4, 13.87], [4.16, 1.92, 13.86], [4.98, 4.78, 13.82], [5.8, 7.67, 13.84], [0.82, 9.12, 13.84], [7.06, 2.65, 13.83], [9.15, 0.47, 13.86], [6.64, 4.32, 15.01], [8.72, 2.15, 15.05], [-1.24, 5.04, 15.05], [5.39, 9.35, 15.07], [0.82, 2.88, 15.09], [1.66, 5.78, 15.06], [-3.33, 7.19, 15.05], [2.9, 0.72, 15.08], [3.74, 3.6, 15.05], [4.54, 6.5, 15.03], [-0.41, 7.9, 15.05], [5.81, 1.42, 15.05], [2.47, 8.63, 15.03], [8.32, 3.84, 16.22], [-0.41, 1.68, 16.29], [0.41, 4.57, 16.26], [-3.76, 8.9, 16.29], [2.48, 2.39, 16.29], [3.32, 5.28, 16.24], [-1.67, 6.73, 16.24], [4.58, 0.24, 16.26], [5.4, 3.12, 16.22], [6.23, 6.01, 16.22], [1.25, 7.45, 16.26], [7.49, 0.96, 16.24], [4.15, 8.16, 16.26], [-0.1, 0.44, 1.21], [-1.43, 2.78, 1.24], [-2.81, 5.12, 1.25], [-4.17, 7.47, 1.24], [2.6, 0.43, 1.21], [1.27, 2.77, 1.21], [-0.08, 5.11, 1.22], [-1.46, 7.46, 1.21], [5.3, 0.42, 1.22], [3.95, 2.76, 1.24], [2.61, 5.11, 1.22], [1.25, 7.46, 1.21], [8.02, 0.44, 1.21], [6.67, 2.78, 1.25], [5.31, 5.11, 1.25], [3.96, 7.47, 1.23], [3.96, 9.03, 3.34], [8.02, 2.01, 3.34], [6.67, 4.35, 3.36], [5.31, 6.68, 3.37], [-4.15, 9.02, 3.37], [-0.09, 2.0, 3.36], [-1.45, 4.35, 3.35], [-2.81, 6.68, 3.35], [-1.45, 9.02, 3.34], [2.61, 2.0, 3.37], [1.27, 4.34, 3.35], [-0.1, 6.68, 3.34], [1.26, 9.03, 3.34], [5.32, 2.01, 3.35], [3.97, 4.34, 3.37], [2.62, 6.68, 3.34], [8.05, 0.46, 5.47], [6.68, 2.8, 5.5], [5.33, 5.14, 5.54], [3.99, 7.48, 5.51], [-0.08, 0.44, 5.5], [-1.44, 2.79, 5.5], [-2.78, 5.13, 5.52], [-4.14, 7.47, 5.52], [2.63, 0.45, 5.51], [1.26, 2.79, 5.51], [-0.08, 5.09, 5.49], [-1.45, 7.48, 5.48], [5.3, 0.47, 5.47], [3.96, 2.82, 5.51], [2.62, 5.13, 5.52], [1.26, 7.48, 5.48], [3.98, 9.01, 7.61], [8.01, 2.0, 7.64], [6.72, 4.37, 7.67], [5.3, 6.72, 7.7], [-4.12, 9.04, 7.61], [-0.1, 2.0, 7.6], [-1.42, 4.35, 7.66], [-2.75, 6.68, 7.64], [-1.42, 9.04, 7.6], [2.62, 2.02, 7.61], [1.32, 4.34, 7.64], [-0.1, 6.65, 7.54], [1.27, 9.1, 7.51], [5.33, 2.05, 7.61], [3.96, 4.43, 7.7], [2.64, 6.69, 7.55], [8.03, 0.16, 9.72], [6.61, 2.84, 9.73], [5.44, 5.22, 9.83], [-0.05, 0.37, 9.65], [-1.5, 2.65, 9.69], [-2.6, 5.13, 9.8], [-3.95, 7.48, 9.69], [2.7, 0.48, 9.67], [1.18, 2.72, 9.66], [0.0, 5.11, 9.74], [-1.27, 7.54, 9.71], [5.32, 0.61, 9.65], [3.9, 2.89, 9.7], [2.9, 6.31, 10.12], [1.11, 7.62, 9.36]]}, "run_times": ["search for forms and paths on the learned potential PET-MAD, 15 runs (95 to 187 atoms): 2 to 2,188 s each on 8 vCPUs (AMD EPYC, Intel Xeon).", "search for forms and paths on the learned potential PET-MAD, 2 runs (186 to 188 atoms): 3,208 to 7,719 s each on 16 vCPUs (Intel Xeon).", "force constants on the learned potential PET-MAD, from which DFT's optimiser starts, 9 runs (186 to 187 atoms): 64 to 422 s each on 8 vCPUs (AMD EPYC, Intel Xeon).", "r²SCAN relaxations of forms, paths and saddles in the DFT code, 13 runs (186 to 187 atoms): 13 to 321 s each on one H100.", "r²SCAN single point, with a search for lower electronic states, in the DFT code, 10 runs (186 to 187 atoms): 49 to 74 s each on one H100.", "PBEsol stresses of the perfect crystal, for its lattice, in the DFT code (2 atoms): 13 s on 16 vCPUs (AMD EPYC).", "PBEsol single point, with a search for lower electronic states, in the DFT code, 5 runs (186 to 187 atoms): 31 to 34 s each on one H100.", "RPBE stresses of the perfect crystal, for its lattice, in the DFT code (2 atoms): 13 s on 16 vCPUs (AMD EPYC).", "RPBE single point, with a search for lower electronic states, in the DFT code, 5 runs (186 to 187 atoms): 33 to 36 s each on one H100.", "r²SCAN single point, with a search for lower electronic states, in the DFT code (187 atoms): 47 s on one H200.", "PBEsol single point, with a search for lower electronic states, in the DFT code (187 atoms): 29 s on one H200.", "RPBE single point, with a search for lower electronic states, in the DFT code (187 atoms): 29 s on one H200.", "r²SCAN relaxations of forms, paths and saddles in the DFT code, 6 runs (95 to 96 atoms): 233 to 588 s each on 8 vCPUs (AMD EPYC, AMD EPYC 9755).", "r²SCAN single point, with a search for lower electronic states, in the DFT code, 6 runs (95 to 96 atoms): 584 to 1,384 s each on 8 vCPUs (AMD EPYC, AMD EPYC 9755).", "PBEsol single point, with a search for lower electronic states, in the DFT code, 4 runs (95 to 96 atoms): 355 to 791 s each on 8 vCPUs (AMD EPYC, AMD EPYC 9755, Intel Xeon 6975P-C).", "RPBE single point, with a search for lower electronic states, in the DFT code, 4 runs (95 to 96 atoms): 338 to 709 s each on 8 vCPUs (AMD EPYC, AMD EPYC 9755)."]}